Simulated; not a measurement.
{"formula": "V4WS8", "space_group": "P6_3/mmc", "property": "magnetic ground state among collinear orders", "method": {"name": "r²SCAN", "program": "dft", "known_error": "On metals of V to Ni other than oxides and halides in our tests, it told rightly whether a magnet has a net moment or is an antiferromagnet in 82 of 96, made strong magnets' net moments 14% too large on average, and gave moments to 13 of 22 that have no magnetic order. Its competing phases and elements may have used any of our builds. Put on one zero, their energies agreed within 0.13 meV per atom in nine of ten, but about one magnetic run in fifty ended in another state."}, "notes": ["The moments are spins alone, and a site's is that within a sphere whose radius is about 0.4 of its atom's shortest bond.", "A label such as V1 counts that element's sites, in the structure's order.", "The values with spin–orbit coupling rest on a further run, with no atom moved and the spins started along c. All the others leave it out.", "Moments that are too large can reverse the polarisation's sign, as they do in iron.", "In our tests r²SCAN made most magnetic metals' net moments too large, a few by over half. A weak moment can be several times too large, and even a large one may not be real.", "The magnetic orders were compared without spin–orbit coupling, which is strong on W, and can change which is lowest."], "caution": "Some of these results are doubtful; see the notes after them.", "values": {"magnetic_order": "ferrimagnetic", "kind_of_order_is_decided_in_this_method": false, "net_moment_μB_per_formula_unit": 2.0, "magnetisation_T": 0.11, "site_moments_μB": {"W": 0.97, "V1": 0.11, "V2": [0.58, 0.46, -0.73], "S2": [0.0, -0.04]}, "spin_polarisation_at_fermi_level_percent": -64, "with_spin_orbit": {"sizes_of_spin_moments_μB": {"V": {"from": 0.11, "to": 0.72}, "W": 0.95}, "net_spin_moment_μB_per_formula_unit": 1.97}, "without_it_on_the_same_k_points": {"sizes_of_spin_moments_μB": {"V": {"from": 0.11, "to": 0.73}, "W": 0.97}, "net_spin_moment_μB_per_formula_unit": 1.99}, "list_of_orders": [{"order": "spins opposed in none of the V1–W pairs at 2.99 Å, 2/3 of the V2–V2 pairs at 3.06 Å, 1/3 of the V1–V2 pairs at 3.21 Å, 2/3 of the V2–V2 pairs at 3.36 Å, 1/3 of the V2–W pairs at 4.38 Å and 2/3 of the V2–V2 pairs at 5.98 Å", "energy_meV_per_magnetic_atom": -3.8}, {"order": "spins opposed in none of the V2–V2 pairs at 3.06 Å, 2/3 at 3.36 Å, 1/3 of the V2–W pairs at 4.38 Å and 2/3 of the V2–V2 pairs at 5.98 Å (0.2 to 0.6 μB on only 3/4 of the V)", "energy_meV_per_magnetic_atom": -3.7}, {"order": "spins opposed in all of the V1–W pairs at 2.99 Å, none of the V2–V2 pairs at 3.06 Å, 2/3 of the V1–V2 pairs at 3.21 Å, 2/3 of the V2–V2 pairs at 3.36 Å, 1/3 of the V2–W pairs at 4.38 Å and 2/3 of the V2–V2 pairs at 5.98 Å (0.2 to 0.6 μB on V)", "energy_meV_per_magnetic_atom": -3.7}, {"order": "parallel spins (0.4 μB on only 1/4 of the V)", "energy_meV_per_magnetic_atom": 0}]}, "structure": {"cell": {"a": 6.439, "c": 11.948}, "sites": [["W", "2a", 0, 0, 0], ["V", "2b", 0, 0, 0.25], ["V", "6h", 0.4916, 0.9832, 0.25], ["S", "4f", "1/3", "2/3", 0.124], ["S", "12k", 0.167, 0.334, 0.6284]], "relaxed_in": "r²SCAN", "starting_structure": "a guess, made by putting other elements into a known structure and scaling its cell"}, "ground_state": {"method": "r²SCAN", "program": "dft", "energy_above_hull_meV_per_atom": 164}, "notes_on_the_results": {"notes": ["By their coarse meshes of k-points, the list's energies can be several meV off.", "The polarisation is averaged over about 0.1 eV, and is negative since it favours the minority spin.", "The magnetic order is undecided, since the lowest states are too close to rank with confidence. One of them has opposed spins and no net moment, and the values are for another. Spins are opposed in all of the V2–V2 pairs at 3.06 Å and in all at 3.38 Å.", "This is the lowest state found from 75 collinear starts. The list's distances and energies, per magnetic atom, are from rougher runs with fewer k-points, on the structure relaxed from parallel spins. The order that ends lowest has 2/3 of V2–V2 at 3.06 Å, 2/3 at 3.36 Å, 1/3 of V2–W at 4.38 Å and 2/3 of V2–V2 at 5.98 Å opposed. With the two compared states relaxed and with the full k-points, this state lies 3.5 meV per magnetic atom below the state whose large W and V spins are parallel. The list leaves out further states, from −3.2 up. The atoms that count as magnetic here are all of the W and half of the V.", "In its magnetic order, a distortion shifts atoms by up to 0.01 Å, which is averaged out in the structure that is given.", "The ground state's bands, in r²SCAN, touch or overlap only slightly, and that functional can close a real gap.", "Spin–orbit coupling takes the ground state's density of states at the Fermi level from 0.07 to 0.10 per eV per atom."]}}